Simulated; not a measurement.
{"title": "Electromigration through the bulk of Al3Ta: activation energies and diffusion coefficients", "crystal": {"formula": "Al3Ta", "structure": "D022", "space group": "I4/mmm (139)", "r²SCAN conventional cell's edges in Å, and its angles": [3.835, 3.835, 8.504, 90.0, 90.0, 90.0]}, "method": "Plane-wave PAW DFT in our DFT code, in a periodic cell of 108 sites, at the perfect crystal's lattice at 0 K, with no spin–orbit coupling or zero-point energy. The learned potential PET-MAD proposed the starting structures, and gives none of the values. Structures and vibrations are r²SCAN's, without spin, with 0.25 eV of Gaussian smearing and k-points about 0.25 Å⁻¹ apart. Energies are single points on an interpolated mesh that is three times as fine, extrapolated from 0.15 eV of smearing to none, each with a search for lower electronic and magnetic states at 0.39 Å⁻¹. PBEsol and RPBE take those structures, scaled to their own volumes of the crystal. The smooth cutoff's middle is 360 eV in r²SCAN and 360 eV in the others. Each energy is corrected to zero pressure, by r²SCAN's stress and bulk modulus. Saddles are from climbing-image elastic bands, and each carrier counts only the lowest routes that were found.", "lab_check": "This method missed its lab check. The main method differed from the measured values of 12 energies of vacancies' formation and migration by 12% on average; 5 elements' activation energies of self-diffusion by 3% on average; 5 elements' diffusion coefficients at high temperatures by a factor of 6.9 on average (all too low); 7 tracers' activation energies in compounds by 27% on average (5 too high); and 4 tracers' diffusion coefficients in compounds by a factor of 110 on average (all too low). Those are in Al, Co, Cu, Mo, MoSi2, Ni2Si, Ni3Al, NiAl, TiAl and W, and we found no firm value for Ru, Rh or Ir. Only the compounds' tracers were outside our limits. Compounds were taken as exactly stoichiometric, though a slight excess of one element can move their energies by more than these misses.", "our_tests": "In r²SCAN, in five or six crystals of high symmetry, cells of over twice the size moved 24 single defects' formation energies by 2% on average (0.13 eV at most), and 10 vacancies' barriers by 2% (0.08 eV). One of those cells' 9 searches for an interstitial missed its lowest form, by 0.2 eV. Denser k-points moved such energies by under 1% on average, and prefactors by up to threefold. A second search, on another potential, repeated 20 of 20 defects' barriers, and VASP's single points differed on 13 by under 1% on average (0.04 eV at most). A search can still miss a lower form or route. ", "about": "A current moves atoms by biasing their diffusion, and this gives that diffusion through the bulk, from the listed carriers alone. Their walks' count of parallel paths can be threefold off. A narrow line's surfaces and boundaries are usually faster. An activation energy is the slope of an Arrhenius plot at 300 °C, and includes the carrier's formation. An element's D is its drift speed under a unit force on its atoms, times kT. It counts only net transport. Cycles that swap like atoms add nothing to it, so a tracer can diffuse many times faster, with a lower activation energy. The faster element's drift first changes the composition, while a void needs whole formula units to leave, whose D is that with the composition kept. The divacancy has one vacancy of each element, and an antisite's vacancy is on the sites that the antisite has joined. Defects are dilute and in equilibrium, which a real film may be far from at 400 °C or less. All methods take their entropies from r²SCAN's classical harmonic vibrations, with any under 1.0 THz raised to that, and with an even thermal expansion to first order. Electrons' and spins' entropies are left out. A compound's formation energies are effective ones: the slope of the Arrhenius plot of a defect's number at 300 °C, at a fixed composition, which is about zero for the defect that holds an excess. An excess of either element is held in solution, though a real crystal may shed it as another phase. The temperatures stand for a working chip, an accelerated test and the hottest step in making its wiring, at zero pressure. The current's force isn't calculated here.", "carriers that rest as other defects, in r²SCAN": {"Ta interstitial": "Ta on Al's site and Al interstitial"}, "by composition": {"stoichiometric": {"in the basal plane": {"each carrier's activation energy at its limiting saddle, eV": {"Al vacancy": {"r²SCAN": 2.87, "PBEsol": 2.63, "RPBE": 2.37}, "Ta vacancy": {"r²SCAN": 5.91, "PBEsol": 5.46, "RPBE": 5.12}, "Al antisite with a vacancy": {"r²SCAN": 8.63, "PBEsol": 7.86, "RPBE": 7.46}, "Ta antisite with a vacancy": {"r²SCAN": 4.33, "PBEsol": 4.02, "RPBE": 3.61}, "divacancy": {"r²SCAN": 5.5, "PBEsol": 5.16, "RPBE": 4.7}, "Al interstitial": {"r²SCAN": 5.33, "PBEsol": 5.18, "RPBE": 4.96}, "Ta interstitial": {"r²SCAN": 7.83, "PBEsol": 7.48, "RPBE": 7.07}}, "Al": {"set mainly, in r²SCAN at 300 °C, by the": "Al vacancy", "activation energy, eV": {"r²SCAN": 2.87, "PBEsol": 2.63, "RPBE": 2.38, "spread": "0.49 eV, or 19% of their mean size"}, "r²SCAN prefactor, cm²/s": 0.05, "r²SCAN activation volume, in atoms' volumes": 1.03, "log10 of D, in cm²/s": {"100 °C": {"r²SCAN": -40.0, "PBEsol": -36.8, "RPBE": -33.4, "spread": 6.6}, "300 °C": {"r²SCAN": -26.5, "PBEsol": -24.4, "RPBE": -22.2, "spread": 4.3}, "400 °C": {"r²SCAN": -22.8, "PBEsol": -21.0, "RPBE": -19.1, "spread": 3.7}}}, "Ta": {"set mainly, in r²SCAN at 300 °C, by the": "Ta antisite with a vacancy", "activation energy, eV": {"r²SCAN": 4.31, "PBEsol": 4.0, "RPBE": 3.59, "spread": "0.72 eV, or 18% of their mean size"}, "r²SCAN prefactor, cm²/s": 0.2, "r²SCAN activation volume, in atoms' volumes": 1.59, "log10 of D, in cm²/s": {"100 °C": {"r²SCAN": -59.0, "PBEsol": -54.9, "RPBE": -49.5, "spread": 9.5}, "300 °C": {"r²SCAN": -38.6, "PBEsol": -36.0, "RPBE": -32.5, "spread": 6.1}, "400 °C": {"r²SCAN": -33.0, "PBEsol": -30.8, "RPBE": -27.8, "spread": 5.2}}}, "whole formula units": {"set mainly, in r²SCAN at 300 °C, by the": "Ta antisite with a vacancy", "activation energy, eV": {"r²SCAN": 4.31, "PBEsol": 4.0, "RPBE": 3.59, "spread": "0.72 eV, or 18% of their mean size"}, "r²SCAN prefactor, cm²/s": 0.7, "r²SCAN activation volume, in atoms' volumes": 1.59, "log10 of D, in cm²/s": {"100 °C": {"r²SCAN": -58.4, "PBEsol": -54.3, "RPBE": -48.9, "spread": 9.5}, "300 °C": {"r²SCAN": -38.0, "PBEsol": -35.4, "RPBE": -31.9, "spread": 6.1}, "400 °C": {"r²SCAN": -32.4, "PBEsol": -30.2, "RPBE": -27.2, "spread": 5.2}}}}, "along c": {"each carrier's activation energy at its limiting saddle, eV": {"Al vacancy": {"r²SCAN": 3.05, "PBEsol": 2.86, "RPBE": 2.56}, "Ta vacancy": "no route found", "Al antisite with a vacancy": {"r²SCAN": 9.56, "PBEsol": 8.71, "RPBE": 8.26}, "Ta antisite with a vacancy": {"r²SCAN": 4.68, "PBEsol": 4.39, "RPBE": 3.94}, "divacancy": {"r²SCAN": 6.63, "PBEsol": 6.22, "RPBE": 5.75}, "Al interstitial": {"r²SCAN": 5.9, "PBEsol": 5.76, "RPBE": 5.51}, "Ta interstitial": {"r²SCAN": 7.96, "PBEsol": 7.53, "RPBE": 7.11}}, "Al": {"set mainly, in r²SCAN at 300 °C, by the": "Al vacancy", "activation energy, eV": {"r²SCAN": 3.05, "PBEsol": 2.86, "RPBE": 2.56, "spread": "0.50 eV, or 18% of their mean size"}, "r²SCAN prefactor, cm²/s": 0.08, "r²SCAN activation volume, in atoms' volumes": 1.1, "log10 of D, in cm²/s": {"100 °C": {"r²SCAN": -42.4, "PBEsol": -39.7, "RPBE": -35.6, "spread": 6.8}, "300 °C": {"r²SCAN": -28.0, "PBEsol": -26.2, "RPBE": -23.6, "spread": 4.4}, "400 °C": {"r²SCAN": -24.0, "PBEsol": -22.5, "RPBE": -20.2, "spread": 3.8}}}, "Ta": {"set mainly, in r²SCAN at 300 °C, by the": "Ta antisite with a vacancy", "activation energy, eV": {"r²SCAN": 4.67, "PBEsol": 4.39, "RPBE": 3.94, "spread": "0.73 eV, or 17% of their mean size"}, "r²SCAN prefactor, cm²/s": 1.0, "r²SCAN activation volume, in atoms' volumes": 1.62, "log10 of D, in cm²/s": {"100 °C": {"r²SCAN": -63.1, "PBEsol": -59.2, "RPBE": -53.2, "spread": 9.9}, "300 °C": {"r²SCAN": -41.0, "PBEsol": -38.5, "RPBE": -34.6, "spread": 6.4}, "400 °C": {"r²SCAN": -34.9, "PBEsol": -32.8, "RPBE": -29.5, "spread": 5.4}}}, "whole formula units": {"set mainly, in r²SCAN at 300 °C, by the": "Ta antisite with a vacancy", "activation energy, eV": {"r²SCAN": 4.67, "PBEsol": 4.39, "RPBE": 3.94, "spread": "0.73 eV, or 17% of their mean size"}, "r²SCAN prefactor, cm²/s": 5.0, "r²SCAN activation volume, in atoms' volumes": 1.62, "log10 of D, in cm²/s": {"100 °C": {"r²SCAN": -62.5, "PBEsol": -58.6, "RPBE": -52.6, "spread": 9.9}, "300 °C": {"r²SCAN": -40.4, "PBEsol": -37.9, "RPBE": -34.0, "spread": 6.4}, "400 °C": {"r²SCAN": -34.3, "PBEsol": -32.2, "RPBE": -28.9, "spread": 5.4}}}}}, "0.2 at.% more Al": {"in the basal plane": {"each carrier's activation energy at its limiting saddle, eV": {"Al vacancy": {"r²SCAN": 3.34, "PBEsol": 3.06, "RPBE": 2.76}, "Ta vacancy": {"r²SCAN": 4.5, "PBEsol": 4.17, "RPBE": 3.96}, "Al antisite with a vacancy": {"r²SCAN": 5.34, "PBEsol": 4.85, "RPBE": 4.76}, "Ta antisite with a vacancy": {"r²SCAN": 6.68, "PBEsol": 6.18, "RPBE": 5.54}, "divacancy": {"r²SCAN": 4.56, "PBEsol": 4.3, "RPBE": 3.92}, "Al interstitial": {"r²SCAN": 4.86, "PBEsol": 4.75, "RPBE": 4.57}, "Ta interstitial": {"r²SCAN": 9.24, "PBEsol": 8.77, "RPBE": 8.23}}, "Al": {"set mainly, in r²SCAN at 300 °C, by the": "Al vacancy", "activation energy, eV": {"r²SCAN": 3.34, "PBEsol": 3.06, "RPBE": 2.76, "spread": "0.58 eV, or 19% of their mean size"}, "r²SCAN prefactor, cm²/s": 0.6, "r²SCAN activation volume, in atoms' volumes": 1.25, "log10 of D, in cm²/s": {"100 °C": {"r²SCAN": -45.3, "PBEsol": -41.6, "RPBE": -37.6, "spread": 7.7}, "300 °C": {"r²SCAN": -29.6, "PBEsol": -27.2, "RPBE": -24.5, "spread": 5.1}, "400 °C": {"r²SCAN": -25.2, "PBEsol": -23.2, "RPBE": -20.9, "spread": 4.3}}}, "Ta": {"set mainly, in r²SCAN at 300 °C, by the": "divacancy", "shares in that control, as d ln D / d ln(the carrier's rate)": {"Ta vacancy": 0.47, "divacancy": 0.53}, "activation energy, eV": {"r²SCAN": 4.53, "PBEsol": 4.19, "RPBE": 3.93, "spread": "0.61 eV, or 14% of their mean size"}, "r²SCAN prefactor, cm²/s": 0.05, "r²SCAN activation volume, in atoms' volumes": 0.82, "log10 of D, in cm²/s": {"100 °C": {"r²SCAN": -62.5, "PBEsol": -58.1, "RPBE": -54.2, "spread": 8.3}, "300 °C": {"r²SCAN": -41.1, "PBEsol": -38.4, "RPBE": -35.7, "spread": 5.4}, "400 °C": {"r²SCAN": -35.2, "PBEsol": -32.9, "RPBE": -30.6, "spread": 4.6}}}, "whole formula units": {"set mainly, in r²SCAN at 300 °C, by the": "divacancy", "shares in that control, as d ln D / d ln(the carrier's rate)": {"Ta vacancy": 0.47, "divacancy": 0.53}, "activation energy, eV": {"r²SCAN": 4.53, "PBEsol": 4.19, "RPBE": 3.93, "spread": "0.61 eV, or 14% of their mean size"}, "r²SCAN prefactor, cm²/s": 0.2, "r²SCAN activation volume, in atoms' volumes": 0.82, "log10 of D, in cm²/s": {"100 °C": {"r²SCAN": -61.9, "PBEsol": -57.5, "RPBE": -53.6, "spread": 8.3}, "300 °C": {"r²SCAN": -40.5, "PBEsol": -37.8, "RPBE": -35.1, "spread": 5.4}, "400 °C": {"r²SCAN": -34.6, "PBEsol": -32.3, "RPBE": -30.0, "spread": 4.6}}}}, "along c": {"each carrier's activation energy at its limiting saddle, eV": {"Al vacancy": {"r²SCAN": 3.52, "PBEsol": 3.29, "RPBE": 2.94}, "Ta vacancy": "no route found", "Al antisite with a vacancy": {"r²SCAN": 6.27, "PBEsol": 5.7, "RPBE": 5.56}, "Ta antisite with a vacancy": {"r²SCAN": 7.02, "PBEsol": 6.55, "RPBE": 5.88}, "divacancy": {"r²SCAN": 5.69, "PBEsol": 5.35, "RPBE": 4.97}, "Al interstitial": {"r²SCAN": 5.43, "PBEsol": 5.33, "RPBE": 5.13}, "Ta interstitial": {"r²SCAN": 9.37, "PBEsol": 8.83, "RPBE": 8.27}}, "Al": {"set mainly, in r²SCAN at 300 °C, by the": "Al vacancy", "activation energy, eV": {"r²SCAN": 3.52, "PBEsol": 3.29, "RPBE": 2.94, "spread": "0.58 eV, or 18% of their mean size"}, "r²SCAN prefactor, cm²/s": 0.9, "r²SCAN activation volume, in atoms' volumes": 1.31, "log10 of D, in cm²/s": {"100 °C": {"r²SCAN": -47.7, "PBEsol": -44.5, "RPBE": -39.8, "spread": 7.9}, "300 °C": {"r²SCAN": -31.0, "PBEsol": -29.0, "RPBE": -25.9, "spread": 5.1}, "400 °C": {"r²SCAN": -26.4, "PBEsol": -24.7, "RPBE": -22.1, "spread": 4.3}}}, "Ta": {"set mainly, in r²SCAN at 300 °C, by the": "divacancy", "activation energy, eV": {"r²SCAN": 5.69, "PBEsol": 5.35, "RPBE": 4.97, "spread": "0.72 eV, or 13% of their mean size"}, "r²SCAN prefactor, cm²/s": 0.9, "r²SCAN activation volume, in atoms' volumes": 1.38, "log10 of D, in cm²/s": {"100 °C": {"r²SCAN": -76.9, "PBEsol": -72.4, "RPBE": -67.2, "spread": 9.7}, "300 °C": {"r²SCAN": -50.1, "PBEsol": -47.1, "RPBE": -43.8, "spread": 6.3}, "400 °C": {"r²SCAN": -42.7, "PBEsol": -40.1, "RPBE": -37.3, "spread": 5.4}}}, "whole formula units": {"set mainly, in r²SCAN at 300 °C, by the": "divacancy", "activation energy, eV": {"r²SCAN": 5.69, "PBEsol": 5.35, "RPBE": 4.97, "spread": "0.72 eV, or 13% of their mean size"}, "r²SCAN prefactor, cm²/s": 4.0, "r²SCAN activation volume, in atoms' volumes": 1.38, "log10 of D, in cm²/s": {"100 °C": {"r²SCAN": -76.3, "PBEsol": -71.8, "RPBE": -66.6, "spread": 9.7}, "300 °C": {"r²SCAN": -49.5, "PBEsol": -46.5, "RPBE": -43.2, "spread": 6.3}, "400 °C": {"r²SCAN": -42.1, "PBEsol": -39.5, "RPBE": -36.7, "spread": 5.4}}}}}, "0.2 at.% more Ta": {"in the basal plane": {"each carrier's activation energy at its limiting saddle, eV": {"Al vacancy": {"r²SCAN": 2.51, "PBEsol": 2.31, "RPBE": 2.08}, "Ta vacancy": {"r²SCAN": 6.97, "PBEsol": 6.43, "RPBE": 5.99}, "Al antisite with a vacancy": {"r²SCAN": 11.09, "PBEsol": 10.12, "RPBE": 9.5}, "Ta antisite with a vacancy": {"r²SCAN": 2.57, "PBEsol": 2.41, "RPBE": 2.16}, "divacancy": {"r²SCAN": 6.21, "PBEsol": 5.8, "RPBE": 5.28}, "Al interstitial": {"r²SCAN": 5.68, "PBEsol": 5.5, "RPBE": 5.25}, "Ta interstitial": {"r²SCAN": 6.77, "PBEsol": 6.51, "RPBE": 6.2}}, "Al": {"set mainly, in r²SCAN at 300 °C, by the": "Al vacancy", "activation energy, eV": {"r²SCAN": 2.52, "PBEsol": 2.31, "RPBE": 2.09, "spread": "0.43 eV, or 19% of their mean size"}, "r²SCAN prefactor, cm²/s": 0.009, "r²SCAN activation volume, in atoms' volumes": 0.87, "log10 of D, in cm²/s": {"100 °C": {"r²SCAN": -36.0, "PBEsol": -33.2, "RPBE": -30.2, "spread": 5.8}, "300 °C": {"r²SCAN": -24.2, "PBEsol": -22.4, "RPBE": -20.4, "spread": 3.8}, "400 °C": {"r²SCAN": -20.9, "PBEsol": -19.4, "RPBE": -17.7, "spread": 3.2}}}, "Ta": {"set mainly, in r²SCAN at 300 °C, by the": "Ta antisite with a vacancy", "activation energy, eV": {"r²SCAN": 2.55, "PBEsol": 2.38, "RPBE": 2.14, "spread": "0.41 eV, or 17% of their mean size"}, "r²SCAN prefactor, cm²/s": 2e-05, "r²SCAN activation volume, in atoms' volumes": 0.78, "log10 of D, in cm²/s": {"100 °C": {"r²SCAN": -39.1, "PBEsol": -36.9, "RPBE": -33.8, "spread": 5.3}, "300 °C": {"r²SCAN": -27.1, "PBEsol": -25.7, "RPBE": -23.7, "spread": 3.4}, "400 °C": {"r²SCAN": -23.7, "PBEsol": -22.6, "RPBE": -20.9, "spread": 2.8}}}, "whole formula units": {"set mainly, in r²SCAN at 300 °C, by the": "Ta antisite with a vacancy", "activation energy, eV": {"r²SCAN": 2.55, "PBEsol": 2.38, "RPBE": 2.14, "spread": "0.41 eV, or 17% of their mean size"}, "r²SCAN prefactor, cm²/s": 9e-05, "r²SCAN activation volume, in atoms' volumes": 0.78, "log10 of D, in cm²/s": {"100 °C": {"r²SCAN": -38.5, "PBEsol": -36.3, "RPBE": -33.2, "spread": 5.3}, "300 °C": {"r²SCAN": -26.5, "PBEsol": -25.1, "RPBE": -23.1, "spread": 3.4}, "400 °C": {"r²SCAN": -23.1, "PBEsol": -22.0, "RPBE": -20.3, "spread": 2.8}}}}, "along c": {"each carrier's activation energy at its limiting saddle, eV": {"Al vacancy": {"r²SCAN": 2.7, "PBEsol": 2.53, "RPBE": 2.27}, "Ta vacancy": "no route found", "Al antisite with a vacancy": {"r²SCAN": 12.02, "PBEsol": 10.97, "RPBE": 10.3}, "Ta antisite with a vacancy": {"r²SCAN": 2.91, "PBEsol": 2.78, "RPBE": 2.49}, "divacancy": {"r²SCAN": 7.34, "PBEsol": 6.86, "RPBE": 6.33}, "Al interstitial": {"r²SCAN": 6.25, "PBEsol": 6.09, "RPBE": 5.8}, "Ta interstitial": {"r²SCAN": 6.9, "PBEsol": 6.56, "RPBE": 6.24}}, "Al": {"set mainly, in r²SCAN at 300 °C, by the": "Al vacancy", "activation energy, eV": {"r²SCAN": 2.7, "PBEsol": 2.53, "RPBE": 2.27, "spread": "0.44 eV, or 17% of their mean size"}, "r²SCAN prefactor, cm²/s": 0.01, "r²SCAN activation volume, in atoms' volumes": 0.94, "log10 of D, in cm²/s": {"100 °C": {"r²SCAN": -38.4, "PBEsol": -36.1, "RPBE": -32.5, "spread": 5.9}, "300 °C": {"r²SCAN": -25.6, "PBEsol": -24.2, "RPBE": -21.8, "spread": 3.8}, "400 °C": {"r²SCAN": -22.1, "PBEsol": -20.9, "RPBE": -18.8, "spread": 3.3}}}, "Ta": {"set mainly, in r²SCAN at 300 °C, by the": "Ta antisite with a vacancy", "activation energy, eV": {"r²SCAN": 2.91, "PBEsol": 2.77, "RPBE": 2.49, "spread": "0.42 eV, or 15% of their mean size"}, "r²SCAN prefactor, cm²/s": 0.0001, "r²SCAN activation volume, in atoms' volumes": 0.82, "log10 of D, in cm²/s": {"100 °C": {"r²SCAN": -43.2, "PBEsol": -41.3, "RPBE": -37.5, "spread": 5.7}, "300 °C": {"r²SCAN": -29.4, "PBEsol": -28.2, "RPBE": -25.8, "spread": 3.6}, "400 °C": {"r²SCAN": -25.6, "PBEsol": -24.6, "RPBE": -22.5, "spread": 3.1}}}, "whole formula units": {"set mainly, in r²SCAN at 300 °C, by the": "Ta antisite with a vacancy", "activation energy, eV": {"r²SCAN": 2.91, "PBEsol": 2.77, "RPBE": 2.49, "spread": "0.42 eV, or 15% of their mean size"}, "r²SCAN prefactor, cm²/s": 0.0006, "r²SCAN activation volume, in atoms' volumes": 0.82, "log10 of D, in cm²/s": {"100 °C": {"r²SCAN": -42.6, "PBEsol": -40.7, "RPBE": -36.9, "spread": 5.7}, "300 °C": {"r²SCAN": -28.8, "PBEsol": -27.6, "RPBE": -25.2, "spread": 3.6}, "400 °C": {"r²SCAN": -25.0, "PBEsol": -24.0, "RPBE": -21.9, "spread": 3.1}}}}}}, "for reference, copper, calculated alike": {"set mainly, in r²SCAN at 300 °C, by the": "Cu vacancy", "activation energy, eV": {"r²SCAN": 1.96, "PBEsol": 2.07, "RPBE": 1.68, "spread": "0.39 eV, or 20% of their mean size"}, "r²SCAN prefactor, cm²/s": 0.05, "r²SCAN activation volume, in atoms' volumes": 0.83, "log10 of D, in cm²/s": {"100 °C": {"r²SCAN": -27.8, "PBEsol": -29.3, "RPBE": -24.1, "spread": 5.2}, "300 °C": {"r²SCAN": -18.6, "PBEsol": -19.5, "RPBE": -16.1, "spread": 3.4}, "400 °C": {"r²SCAN": -16.0, "PBEsol": -16.8, "RPBE": -13.9, "spread": 2.9}}}, "doubts": ["Some of these results are doubtful; see the notes after them."], "notes_on_the_results": {"doubts": ["For the divacancy: The potential's search left paths untried or unsettled that might be lower along c."]}}